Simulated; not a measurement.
{"formula": "Fr3RbS2", "space_group": "P-4m2", "property": "orbital make-up of the electronic states", "method": {"name": "r²SCAN+rVV10, with Löwdin's projections of the states", "program": "our DFT code", "known_error": "In our tests on 61 crystals, our DFT code and VASP agreed within 0.05 eV on a centre and 1 point on a share nine times in ten, but another choice of orbitals often changes a share by 10 to 60% of itself, and typically moves a centre by 0.1 eV, or by 0.3 for an early metal's d and 0.7 for a metal's p."}, "notes": ["Our DFT code projects the states on free atoms' orbitals, made orthogonal by Löwdin's method, and our own script averages over energy, so counts and shares are approximate.", "A shell's centre is the mean energy of the middle 80% of its filled states, over all its element's atoms, and its marks are the means around their 10% and 90% points. Its count includes its share of the bonds, so a formally empty shell has one too.", "Energies are from the valence-band top, and states are counted down to −17 eV. A shell may have gaps between its marks, so its centre is a mean and needn't be a level. Weight in a distant band can pull a mark far out, and the centre too.", "The shares of the highest filled and the lowest empty state are means over any states that are degenerate with them. Those within 0.3 eV can differ, since a flatter band nearby can outweigh that state.", "These states are calculated without spin–orbit coupling, which would split Rb 4p.", "The remaining notes are on the crystal's structure and ground state.", "Nearly all the compounds of Fr from which the hull is built are copies of like elements' compounds, so a missing competing phase is likelier than usual.", "The gap in r²SCAN+rVV10 is typically 20 to 30% too narrow, by our tests."], "caution": "Some of these results are doubtful; see the notes after them.", "structure": {"cell": {"a": 5.744, "c": 8.119}, "sites": [["Fr", "1a", 0, 0, 0], ["Fr", "1b", 0.5, 0.5, 0], ["Fr", "1c", 0.5, 0.5, 0.5], ["Rb", "1d", 0, 0, 0.5], ["S", "2g", 0, 0.5, 0.2582]], "relaxed_in": "r²SCAN+rVV10", "starting_structure": "a guess, made by putting other elements into another crystal's structure, with its cell estimated from like compounds, by learned potentials and a fit to DFT's volumes"}, "values": {"filled_shells": {"Rb 4p": {"electrons_per_atom": 6.0, "centre_eV": -11.32, "lower_mark_eV": -11.4, "upper_mark_eV": -11.0}, "S 3p": {"electrons_per_atom": 5.4, "centre_eV": -0.46, "lower_mark_eV": -0.8, "upper_mark_eV": -0.2}}, "shares_within_0.3_eV_of_the_valence_band_top_percent": {"S 3p": 91, "the rest": 9}, "shares_within_0.3_eV_of_the_conduction_band_bottom_percent": {"S 3p": 3, "the rest": 97}, "shares_of_the_highest_filled_state_percent": {"S 3p": 93, "the rest": 7}, "shares_of_the_lowest_empty_state_percent": {"the rest": 100}}, "ground_state": {"method": "r²SCAN+rVV10", "program": "our DFT code", "energy_above_hull_meV_per_atom": 28, "magnetic_order": "none"}, "notes_on_the_results": {"notes": ["The highest energy at which Rb 4p holds most of the states is −11.26 eV, and the next band begins 0.75 eV above that.", "The rest of the states lies in shells that aren't named, such as most elements' outer s, or in no orbital, as between the atoms. At the conduction-band bottom it is so large that the named shells are a poor description. Most metals' empty p shells aren't projected on, so their neighbours' counts and shares take in part of that weight."]}, "run_times": {"this_property": ["Our DFT code, r²SCAN+rVV10 single point with density of states (6 atoms, 75 k-points, 700-point k-mesh for the density of states): 11 s on 16 vCPUs (AMD EPYC)."]}}